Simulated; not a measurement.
{"material": "Im-3m Na(110) on F-43m TiPtGe(110)", "family": "metals on semiconductors and insulators", "design": {"substrate": "TiPtGe", "film": "Na", "fit": 1}, "method": "One abrupt interface between two stoichiometric slabs in vacuum, at 0 K, with the film strained to the substrate. Each crystal was relaxed beforehand in r²SCAN+rVV10 in VASP. The learned potential PET-MAD ranked its faces and endings, and with D3 chose the arrangement, and but for a ferromagnet set the film's thinning and inner displacements and each slab's far face, which DFT holds as they are. r²SCAN+rVV10 in our DFT code (PAW, 480 eV, dipole correction) relaxed up to 6 Å on each side of the interface, and the same atoms of each slab alone, for up to three pairs of endings. The values are those of the pair with the highest work of separation less what its two cuts cost in the potential. Band edges are those of the unstrained bulk crystals in HSE06, plus any spin–orbit shift from r²SCAN in VASP, lined up by the atoms' potentials in each slab's middle, and followed to the interface along any field there.", "check_against_measurements": {"summary": "The barriers were compared with published measurements on 249 pairs, whatever face was measured and with a pair's two barriers related by its measured gap, and were 0.45 eV off for electrons and 0.53 for holes (root mean square), with the largest misses on wide gaps. Their differences between two substrates under one metal beat predicting none, though for electrons only narrowly without the gaps of over 5 eV, but those between two metals on one substrate didn't: they were 0.44 eV off against 0.38, though 70% of those measured at 0.2 eV or more had the right sign. The works were compared with those of 62 pairs, mostly from liquid drops on ceramics or glass and then raised by 28% (the median by which the solid metals' calculated surface energies exceed their liquids' measured surface tensions), and were 0.76 J/m² too high on average, most of all on nitrides, SiC and diamond, and their differences were worse than predicting none (1.04 against 0.54 J/m²). The dipole is unchecked. Where two metals' barriers were calculated to differ by 0.65 eV or more, the measured difference was typically a third of that, so a ranking of metals is the calculation's, and may not hold in real contacts. The 25 electron barriers that were calculated at 0.6 eV or less, with 1.5 eV or more for holes, were 0.5 eV too low on average. About a fifth of the library was added after this comparison: most of its magnets, ordered alloys and semimetals, every crystal of over 24 atoms, and those with Pr, Nd or a noble gas. Eleven electron barriers with those metals, seven of them Cr's, were then 0.77 eV off, or 0.43 without Cr on BN, which was 2.2 eV too low. Three more were stopped unfinished.", "properties": {"electron barrier": {"bar": "missed, with an error in a change of substrate of 0.63 eV, against a bar of 0.40 and 1.31 for predicting no change", "least_change_taken_as_resolved": "0.65 eV"}, "hole barrier": {"bar": "missed, with an error in a change of substrate of 0.80 eV, against a bar of 0.40 and 1.71 for predicting no change", "least_change_taken_as_resolved": "0.8 eV"}}, "failed": {"a barrier's change between two metals on one substrate": "an error of 0.44 eV, against a bar of 0.40 and 0.38 for predicting no change", "work of separation": "an error in a change of 1.04 J/m², against a bar of 0.45 and 0.54 for predicting no change"}}, "known_limit": "Against measurements of liquid metals on crystals with a gap, this method's works of separation did worse than predicting no change. They are those of ideal, clean faces, and can be many times the measured ones, above all on diamond, SiC and nitrides. Our DFT code often warns that a k-mesh, which is shifted off Γ, lacks the crystal's symmetry. For 107 bulk crystals with that warning, the HSE06 gaps were within 0.1 eV of VASP's. Its effect on the slabs is untested.", "warnings": ["Nothing tests whether the two crystals would react, or whether this interface could be grown. Other faces, endings or oxygen contents can give very different values."], "caution": "Some of these results are doubtful; see the notes after them.", "substrate": {"formula": "TiPtGe", "space_group": "F-43m", "lattice_lengths_A": [5.937, 5.937, 5.937], "face": "(110)", "cells_in_the_ending": 1, "outer_planes_before_relaxing": "TiPtGe, TiPtGe at 2.1 Å", "hse06_gap_eV": 1.5, "spin_orbit_coupling_included": true, "bare_ionisation_energy_eV": 4.76, "bare_electron_affinity_eV": 3.26}, "film": {"formula": "Na", "space_group": "Im-3m", "lattice_lengths_A": [4.183, 4.183, 4.183], "face": "(110)", "cells_in_the_ending": 1, "outer_planes_before_relaxing": "Na, Na at 3.0 Å", "bare_work_function_eV": 2.97}, "fit": "2 cells of Na(110) on 1 of TiPtGe(110), with [001] along [1-10], in 24.9 Å² and 41 atoms; the film is strained by +0.4% and +0.4% in the plane and −0.1% along its normal", "values": {"electron_barrier_eV": 1.22, "hole_barrier_eV": 0.28, "work_of_separation_J_per_m2": 1.68, "shortest_distance_across_A": 2.94, "interface_dipole_eV": -1.51}, "standard_errors": {}, "definitions": {"electron_barrier_eV": "The substrate's conduction edge less the Fermi level.", "hole_barrier_eV": "The Fermi level less the substrate's valence edge.", "work_of_separation_J_per_m2": "The energy to part the interface into two relaxed slabs, with the film still strained.", "shortest_distance_across_A": "The shortest distance between an atom of the substrate and one of the film.", "interface_dipole_eV": "How far joining raises the film's levels against the substrate's, from where a common vacuum level puts them."}, "search": ["the learned potential PET-MAD, with D3's dispersion, relaxed 32 placings, and has a work of separation of 1.71 J/m² for this one", "TiPtGe ends, before relaxing and in one cell of its face, in TiPtGe, TiPtGe at 2.1 Å"], "other_endings": [], "bonding": "shortest distance across 2.94 Å (Na–Ge, the film's atom first); contacts within 1.17 times their covalent radii and 0.7 Å of both atoms' shortest: Na–Ge 12.0 per nm² at 2.94–3.00 Å, Na–Ti 12.0 per nm² at 3.08–3.28 Å, Na–Pt 16.0 per nm² at 3.27–3.50 Å", "structure": {"cell_A": [[4.198, 0.0, 0.0], [0.0, 5.937, 0.0], [0.0, 0.0, 46.08]], "symbols": "Ti Pt Ge Ti Pt Ge Ti Pt Ge Ti Pt Ge Ti Pt Ge Ti Pt Ge Ti Pt Ge Ti Pt Ge Ti Pt Ge Ti Pt Ge Ti Pt Ge Na Na Na Na Na Na Na Na", "substrate_atoms": 33, "positions_from_the_learned_potential_A": [[0.0, 5.91, 7.04], [2.1, 4.44, 7.11], [0.0, 2.99, 6.94], [2.1, 2.96, 9.07], [4.2, 1.47, 9.1], [2.1, 0.02, 9.1], [0.0, 0.0, 11.18], [2.1, 4.46, 11.17], [0.0, 2.97, 11.18], [2.1, 2.97, 13.27], [0.0, 1.48, 13.27], [2.1, 0.0, 13.27], [0.0, 0.0, 15.37], [2.1, 4.45, 15.37], [0.0, 2.97, 15.37], [2.1, 2.97, 17.47], [0.0, 1.48, 17.47], [2.1, 0.0, 17.47], [0.0, 0.0, 19.57], [2.1, 4.45, 19.57], [0.0, 2.97, 19.57], [2.1, 2.97, 21.66], [0.0, 1.48, 21.66], [2.1, 0.0, 21.66], [0.0, 5.93, 23.74], [2.1, 4.46, 23.77], [4.2, 2.99, 23.74], [2.1, 2.99, 25.92], [4.19, 1.49, 25.78], [2.1, 0.01, 25.83], [0.0, 5.9, 27.78], [2.1, 4.5, 27.99], [0.0, 2.89, 27.95], [4.18, 1.5, 39.14], [2.08, 1.5, 36.18], [4.18, 1.5, 33.13], [2.1, 1.6, 29.72], [2.08, 4.47, 39.14], [4.18, 4.47, 36.18], [2.08, 4.49, 33.37], [4.18, 4.4, 30.49]], "relaxed_positions_A": [[0.0, 5.91, 7.04], [2.1, 4.44, 7.11], [0.0, 2.99, 6.94], [2.1, 2.96, 9.07], [4.2, 1.47, 9.1], [2.1, 0.02, 9.1], [0.0, 0.0, 11.18], [2.1, 4.46, 11.17], [0.0, 2.97, 11.18], [2.1, 2.97, 13.27], [0.0, 1.48, 13.27], [2.1, 0.0, 13.27], [0.0, 0.0, 15.37], [2.1, 4.45, 15.37], [0.0, 2.97, 15.37], [2.1, 2.97, 17.47], [0.0, 1.48, 17.47], [2.1, 0.0, 17.47], [0.0, 0.0, 19.57], [2.1, 4.45, 19.57], [0.0, 2.97, 19.57], [2.1, 2.97, 21.66], [0.0, 1.48, 21.66], [2.1, 0.0, 21.66], [-0.0, 5.93, 23.75], [2.1, 4.45, 23.77], [4.2, 2.98, 23.75], [2.1, 2.99, 25.91], [4.2, 1.47, 25.8], [2.1, 0.01, 25.85], [-0.0, 5.91, 27.82], [2.1, 4.51, 27.99], [-0.0, 2.88, 27.99], [4.18, 1.49, 39.26], [2.09, 1.48, 36.31], [4.19, 1.49, 33.14], [2.1, 1.62, 29.72], [2.09, 4.46, 39.26], [4.18, 4.45, 36.31], [2.09, 4.46, 33.42], [4.19, 4.41, 30.5]], "largest_force_eV_per_A": 0.013}, "notes_on_the_results": {"warnings": ["Alone, the slab of TiPtGe has states deep in its gap, as a face that isn't fully reconstructed does. Its bare levels, the dipole and the work may therefore be far from a real surface's."]}, "run_times": ["structure search with the learned potential PET-MAD and D3 (41 atoms): 106 s on 16 vCPUs (AMD EPYC).", "r²SCAN+rVV10 potentials and edges of a bulk crystal in our DFT code (3 atoms): 5 s on 16 vCPUs (AMD EPYC).", "HSE06 band edges of a bulk crystal in our DFT code (3 atoms): 8 s on 16 vCPUs (AMD EPYC).", "r²SCAN+rVV10 relaxation of a slab in our DFT code, 3 runs (8 to 41 atoms): 26 to 90 s each on 16 vCPUs (AMD EPYC).", "r²SCAN+rVV10 single point of a slab in our DFT code, 3 runs (8 to 41 atoms): 4 to 74 s each on 16 vCPUs (AMD EPYC)."]}